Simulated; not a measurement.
{"material": "amorphous Si₈₅Ti₈Mg₇ oxynitride with 33% N", "family": "silicate, aluminate and oxynitride glasses", "design": {"Al": 0, "Mg": 7, "Sr": 0, "La": 0, "Y": 0, "Sc": 0, "Ta": 0, "Ti": 8, "nitrogen": 33}, "nominal_atomic_percent": {"Si": 32.0, "Ti": 3.01, "Mg": 2.63, "O": 41.78, "N": 20.58}, "method": "One small cell of this glass, which a learned potential quenched from the melt. r²SCAN in the DFT code relaxed the atoms without spin, in a cell whose volume the potential had set, and HSE06 was run on the result. A gap lies between a cell's highest filled and lowest empty levels at Γ, so tail and defect states count. The formation energy is from the elements' crystals and O₂ and N₂ molecules, with no correction. The quench is many orders of magnitude faster than any real melt's, and the glass has no hydrogen or pores, so a deposited film may be denser or lighter. This composition may crystallise, unmix or lose nitrogen when it is really melted.", "check_against_measurements": "None of these values has been checked against measurements.", "atoms_in_the_cell": {"Mg": 2, "N": 16, "O": 34, "Si": 25, "Ti": 3}, "shows_crystalline_order": false, "formation_energy_ev_per_atom": -2.242, "r2scan_gap_ev": 1.75, "hse06_gap_ev": 2.878, "relaxation": {"converged": true, "steps": 11, "energy_change_ev": -0.237, "largest_force_left_ev_per_angstrom": 0.029}, "structure_from_the_learned_potential": {"cubic_cell_side_angstrom": 10.078, "positions_angstrom": {"Mg": [[3.208, 0.698, 7.072], [2.817, 7.862, 7.167]], "N": [[4.49, 4.261, 7.489], [2.622, 2.297, 8.22], [5.013, 9.809, 9.96], [4.3, 1.703, 2.692], [4.321, 3.921, 4.181], [7.953, 4.74, 4.386], [5.276, 1.98, 8.155], [2.497, 1.061, 0.549], [6.407, 9.885, 2.508], [2.723, 8.113, 0.838], [9.514, 4.26, 2.323], [7.008, 5.629, 7.53], [6.342, 4.554, 2.32], [4.252, 3.374, 0.385], [1.037, 3.636, 9.96], [8.045, 6.218, 0.315]], "O": [[7.433, 8.72, 0.472], [4.394, 1.825, 5.711], [5.523, 9.643, 7.219], [7.377, 7.786, 6.265], [5.11, 7.859, 1.744], [2.392, 1.435, 4.412], [1.277, 6.353, 9.159], [0.636, 4.17, 4.772], [0.198, 1.099, 9.113], [7.453, 0.537, 8.641], [2.102, 3.202, 2.185], [9.276, 2.111, 4.241], [2.594, 9.306, 5.862], [5.643, 8.638, 4.75], [9.927, 6.319, 5.985], [6.436, 3.46, 5.811], [2.786, 9.316, 8.485], [3.623, 6.502, 3.225], [2.573, 5.924, 5.487], [7.56, 7.367, 3.226], [6.623, 2.276, 3.736], [0.538, 9.83, 4.181], [4.793, 7.244, 7.159], [1.342, 4.611, 7.303], [9.119, 8.372, 8.66], [6.479, 2.082, 1.14], [1.523, 5.768, 1.549], [9.184, 4.763, 8.491], [5.301, 5.844, 5.324], [10.068, 7.872, 0.915], [6.735, 4.099, 9.676], [2.977, 9.051, 3.285], [8.067, 9.765, 4.456], [9.46, 0.563, 6.435]], "Si": [[1.38, 7.072, 0.582], [4.023, 3.08, 8.746], [7.718, 5.216, 9.047], [5.993, 9.057, 1.087], [3.879, 5.529, 4.477], [2.143, 9.874, 4.411], [6.3, 3.861, 4.101], [0.7, 4.82, 8.767], [9.36, 3.724, 3.941], [5.846, 8.33, 6.331], [5.987, 1.416, 2.541], [9.35, 0.577, 4.801], [3.772, 2.298, 4.219], [5.839, 0.455, 8.593], [1.092, 5.252, 5.855], [8.668, 7.776, 0.051], [5.262, 2.854, 6.689], [1.531, 1.986, 9.444], [3.298, 2.316, 1.448], [3.21, 9.61, 10.026], [5.927, 3.613, 0.908], [3.589, 7.868, 2.343], [5.382, 5.624, 7.003], [0.967, 4.207, 1.527], [6.961, 8.835, 3.743]], "Ti": [[8.082, 6.1, 5.947], [7.889, 5.646, 2.347], [9.124, 0.085, 8.154]]}}, "structure_relaxed_by_dft": {"cubic_cell_side_angstrom": 10.078, "positions_angstrom": {"Mg": [[3.073, 0.82, 7.058], [2.88, 7.982, 7.16]], "N": [[4.493, 4.238, 7.483], [2.554, 2.367, 8.237], [4.965, 9.83, 9.972], [4.323, 1.706, 2.659], [4.316, 3.906, 4.188], [7.985, 4.72, 4.448], [5.184, 1.92, 8.105], [2.455, 1.118, 0.552], [6.417, 9.854, 2.48], [2.668, 8.158, 0.843], [9.557, 4.27, 2.413], [6.947, 5.635, 7.578], [6.401, 4.512, 2.341], [4.288, 3.359, 0.367], [0.944, 3.693, 9.983], [8.148, 6.151, 0.303]], "O": [[7.324, 8.611, 0.379], [4.38, 1.802, 5.677], [5.721, 9.57, 7.246], [7.429, 7.65, 6.152], [5.069, 7.842, 1.729], [2.372, 1.457, 4.363], [1.152, 6.411, 9.198], [0.66, 4.085, 4.878], [0.185, 1.114, 9.1], [7.445, 0.635, 8.747], [2.151, 3.289, 2.18], [9.293, 2.075, 4.272], [2.6, 9.377, 5.852], [5.676, 8.636, 4.752], [9.993, 6.31, 5.997], [6.446, 3.435, 5.834], [2.754, 9.407, 8.482], [3.602, 6.484, 3.205], [2.585, 5.892, 5.453], [7.563, 7.369, 3.129], [6.634, 2.232, 3.76], [0.552, 9.798, 4.18], [4.807, 7.25, 7.158], [1.437, 4.684, 7.369], [9.077, 8.407, 8.641], [6.517, 2.07, 1.149], [1.454, 5.831, 1.571], [9.162, 4.805, 8.306], [5.295, 5.842, 5.32], [10.008, 7.962, 0.921], [6.792, 4.025, 9.664], [3.022, 9.066, 3.29], [8.082, 9.723, 4.445], [9.45, 0.503, 6.445]], "Si": [[1.306, 7.135, 0.61], [4.001, 3.077, 8.745], [7.723, 5.179, 9.039], [5.947, 9.034, 1.068], [3.89, 5.505, 4.459], [2.153, 9.898, 4.383], [6.378, 3.824, 4.134], [0.664, 4.874, 8.768], [9.39, 3.693, 4.003], [5.929, 8.281, 6.315], [6.016, 1.396, 2.532], [9.363, 0.536, 4.811], [3.774, 2.292, 4.185], [5.839, 0.445, 8.598], [1.141, 5.229, 5.888], [8.647, 7.768, 0.023], [5.238, 2.836, 6.663], [1.469, 2.051, 9.458], [3.304, 2.342, 1.437], [3.161, 9.666, 10.031], [5.964, 3.586, 0.902], [3.56, 7.857, 2.33], [5.348, 5.618, 6.992], [0.961, 4.252, 1.557], [6.985, 8.798, 3.709]], "Ti": [[8.177, 5.981, 6.092], [7.924, 5.627, 2.331], [9.075, 0.124, 8.183]]}}, "run_times": ["a learned potential's quench at 7 K/ps in LAMMPS, 4 melts to a run, 4 runs (398 to 399 atoms): 6,511 to 6,558 s each on 4 vCPUs (Intel Xeon).", "a learned potential's quench of 6 small cells in LAMMPS (77 atoms): 282 s on 4 vCPUs (Intel Xeon).", "r²SCAN relaxation, 6 runs (77 to 80 atoms): 29 to 76 s each on 16 vCPUs (AMD EPYC, Intel Xeon).", "r²SCAN single point, 6 runs (77 to 80 atoms): 6 to 13 s each on 16 vCPUs (AMD EPYC, Intel Xeon).", "HSE06 single point, 6 runs (77 to 80 atoms): 12 to 34 s each on 16 vCPUs (AMD EPYC, Intel Xeon)."]}